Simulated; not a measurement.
{"series": "Reactions with HCOOH in the gas: protolysis, by its H–HCOO, at a precursor's hfac", "what_changes": "the precursor, which may be a fragment of one or the product of its earlier exchanges, and may never have been made", "about": "These values are gathered from the members' own records, and the series may have further members that aren't given here. A pair of members is compared in the methods that have both. The methods disagree on it if two put it in opposite orders, each by more than any stated margin, and it's otherwise too close to tell if one is within that margin. Signs are counted likewise. A percentage is null where the mean size is within the margin. Agreement between methods doesn't show that they're right.", "quantities": [{"quantity": "the reaction's enthalpy at 298 K, in kJ/mol", "methods_and_checks": ["Single points in def2-TZVPD in PySCF, on ωB97X-D3(BJ) structures (or in a few cases ωB97X-V's) that the learned potential OrbMol-v2 proposed, with harmonic thermal terms. Each is one reaction of free molecules in the gas, which was listed by rule, and the pair may react faster in another way. Against measurements on small molecules, ωB97M-V missed three of our five marks. Its reaction enthalpies are off by 7 kJ/mol on average (8%) in 27 cases with no transition metal, which passed, and by 20 (24%) in 14 with one, which missed. Its 16 rates of abstraction are off threefold on average, which passed. Its 12 other rates are off twentyfold, and their changes between like cases by 106%, which missed. The worst are its only two of transition metals: Ti(NMe2)4 with NH3 is ten million times too slow, for no known reason, and Fe(CO)4 with H2, which changes spin, 20,000 times too fast. Its 20 activation energies are off by 7 kJ/mol (42%), which missed. In that order CCSD(T), which lacks that Ti case, is off by 6%, 16%, elevenfold, eightfold and 21%. Four more cases have no calculated rate. Nearly all the rates are of silanes and germanes, and none is of Mo, W, Ru, Rh or Ir, nor of an exchange between centres, a silylation, an addition to an oxo or a transfer of O."], "members": [{"member": "Ir(hfac)(CO)2 + HCOOH → Ir(HCOO)(CO)2 + Hhfac (hfac is hexafluoroacetylacetonate, C5HO2F6)", "ωB97M-V": 52.3, "PW6B95-D3(BJ)": 53.6, "PBE0-D3(BJ)": 54.1, "r²SCAN-D4": 54.0}, {"member": "Rh(hfac)(CO)2 + HCOOH → Rh(HCOO)(CO)2 + Hhfac (hfac is hexafluoroacetylacetonate, C5HO2F6)", "note": "Its own record has doubts.", "ωB97M-V": 52.3, "PW6B95-D3(BJ)": 52.4, "PBE0-D3(BJ)": 52.0, "r²SCAN-D4": 50.7}], "agreement": {"margin": 4.0, "all methods": {"on_each_member's_sign": {"agree": 2, "disagree": 0}, "on_each_pair's_order": {"agree": 0, "disagree": 0, "too_close_to_tell": 1}}, "PW6B95-D3(BJ) against ωB97M-V": {"on_each_member's_sign": {"agree": 2, "disagree": 0}, "on_each_pair's_order": {"agree": 0, "disagree": 0, "too_close_to_tell": 1}, "mean_difference": 0.7, "mean_absolute_difference_as_percent_of_the_mean_size": 1.3, "mean_absolute_difference_in_changes_between_members_as_percent_of_their_mean_size": null}, "PBE0-D3(BJ) against ωB97M-V": {"on_each_member's_sign": {"agree": 2, "disagree": 0}, "on_each_pair's_order": {"agree": 0, "disagree": 0, "too_close_to_tell": 1}, "mean_difference": 0.75, "mean_absolute_difference_as_percent_of_the_mean_size": 2.0, "mean_absolute_difference_in_changes_between_members_as_percent_of_their_mean_size": null}, "r²SCAN-D4 against ωB97M-V": {"on_each_member's_sign": {"agree": 2, "disagree": 0}, "on_each_pair's_order": {"agree": 0, "disagree": 0, "too_close_to_tell": 1}, "mean_difference": 0.05, "mean_absolute_difference_as_percent_of_the_mean_size": 3.2, "mean_absolute_difference_in_changes_between_members_as_percent_of_their_mean_size": null}}}]}